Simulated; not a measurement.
{"material": "P-4m2 CdZnTe₂(100) [zincblende (110)] on Pnma Bi₂S₃(100)", "family": "junctions of semiconductors and insulators", "design": {"substrate": "Bi2S3", "film": "CdZnTe2", "fit": 1}, "method": "One abrupt interface between two stoichiometric slabs in vacuum, at 0 K, with the film strained to the substrate. Indices are on the axes of each space group's standard setting. Each crystal was relaxed beforehand in r²SCAN+rVV10 in VASP. The learned potential PET-MAD ranked its faces and endings, and with D3 chose the arrangement, and but for magnetic metals and some other magnets set the film's thinning and inner displacements and each slab's far face, which DFT holds as they are. r²SCAN+rVV10 in our DFT code (PAW, 480 eV, dipole correction) relaxed up to 6 Å on each side of the interface, and the same atoms of each slab alone, for up to three pairs of endings. The values are those of the pair with the highest work of separation less the cost of its two cuts, which is the potential's less what the bare slabs gain in DFT. Band edges are those of the unstrained bulk crystals in HSE06, plus any spin–orbit shift, lined up by the atoms' potentials in each slab's middle, and followed to the interface along any field there. The spin–orbit shifts of Bi₂S₃ are HSE06's own, on that build. They're how far the whole zone's edges move, against the mean potential, when the coupling is turned on. The spin–orbit shifts of CdZnTe₂ are from r²SCAN in VASP.", "check_against_measurements": {"summary": "The valence offsets were compared with published measurements on 103 pairs, whatever face was measured, and the conduction offsets on 40, many of them derived from measured gaps. They were 0.91 and 0.93 eV off (root mean square). Half of the valence offsets were within 0.38 eV, but 19 missed by over 1 eV, and the worst by 3.9 eV. Sorted afterwards, those with a face that is said to be made neutral by a partly filled plane, or with a warning of a field, did no better than predicting no change, and those with a gap of over 6 eV were about 1.2 eV off. The work and the dipole are unchecked. About a fifth of the library was added after this comparison: most of its magnets, ordered alloys and semimetals, every crystal of over 24 atoms, and those with Pr, Nd or a noble gas.", "properties": {"valence offset": {"bar": "missed, with a mean error in a change of 0.92 eV, against a bar of 0.35 and 1.76 for predicting no change", "least_change_taken_as_resolved": "0.95 eV"}, "conduction offset": {"bar": "missed, with a mean error in a change of 0.70 eV, against a bar of 0.35 and 1.42 for predicting no change", "least_change_taken_as_resolved": "0.95 eV"}}}, "warnings": ["Under this face, CdZnTe₂'s ordered cell has planes with unlike shares of Cd and Zn, where a random alloy's are alike. So its bare levels and the values belong to this ordering and ending, and needn't be the alloy's.", "CdZnTe₂ is a small ordered cell, which stands for a crystal whose mixed atoms are usually disordered. Its gap and band edges may differ from a random one's by a few tenths of an eV.", "Nothing tests how far the two crystals would react in time, or whether this interface could be grown. Other faces, endings or oxygen contents can give very different values."], "caution": "Some of these results are doubtful; see the notes after them.", "substrate": {"formula": "Bi2S3", "space_group": "Pnma", "lattice_lengths_A": [11.379, 3.986, 11.102], "face": "(100)", "cells_in_the_ending": 1, "outer_planes_before_relaxing": "S, Bi at 0.6 Å, S at 1.0 Å, S at 1.9 Å", "on_the_relaxed_bare_face": "each element's outermost atom lies at a depth of 0.0 Å for S and 0.8 Å for Bi", "hse06_gap_eV": 1.47, "r2scan_rvv10_gap_without_spin_orbit_coupling_eV": 1.64, "spin_orbit_coupling_included": true, "bare_ionisation_energy_eV": 6.13, "bare_electron_affinity_eV": 4.66}, "film": {"formula": "CdZnTe2", "space_group": "P-4m2", "lattice_lengths_A": [4.431, 4.431, 6.381], "face": "(100)", "cells_in_the_ending": 1, "outer_planes_before_relaxing": "CdTe, ZnTe at 2.2 Å", "on_the_relaxed_bare_face": "each element's outermost atom lies at a depth of 0.0 Å for Te, 0.7 Å for Cd and 2.2 Å for Zn", "note": "The lattice lengths are the unstrained crystal's, and the bare levels the strained film's.", "hse06_gap_eV": 1.53, "r2scan_rvv10_gap_without_spin_orbit_coupling_eV": 1.36, "spin_orbit_coupling_included": true, "bare_ionisation_energy_eV": 5.32, "bare_electron_affinity_eV": 3.79}, "fit": "3 cells of CdZnTe₂(100) on 2 of Bi₂S₃(100), with [011] along [010], in 88.5 Å² and 140 atoms; the film is strained by +3.2% and +1.2% in the plane and −1.4% along its normal", "values": {"valence_offset_eV": 0.91, "conduction_offset_eV": 0.98, "work_of_separation_J_per_m2": 0.24, "shortest_distance_across_A": 2.68, "interface_dipole_eV": 0.1, "alignment": "staggered (type II), with the lower conduction edge in Bi₂S₃ and the higher valence edge in CdZnTe₂"}, "standard_errors": {"valence_offset_eV": 0.01, "conduction_offset_eV": 0.01, "interface_dipole_eV": 0.05, "shortest_distance_across_A": 0.13}, "definitions": {"valence_offset_eV": "The film's valence edge less the substrate's.", "conduction_offset_eV": "The film's conduction edge less the substrate's.", "work_of_separation_J_per_m2": "The energy to part the interface into two relaxed slabs, with the film still strained.", "shortest_distance_across_A": "The shortest distance between an atom of the substrate and one of the film.", "interface_dipole_eV": "How far joining raises the film's levels against the substrate's, from where a common vacuum level puts them.", "standard_errors": "Rough allowances for tied endings, a field in a slab, charge in r²SCAN's bands or a semimetal's gap on the k-mesh. They aren't statistical, and leave out the method's own error."}, "search": ["the learned potential PET-MAD, with D3's dispersion, relaxed 32 placings of 2 pairs of endings, and has a work of separation of 0.25 J/m² for this one", "Bi₂S₃ ends, before relaxing and in one cell of its face, in S, Bi at 0.6 Å, S at 1.0 Å, S at 1.9 Å", "CdZnTe₂ ends, before relaxing and in one cell of its face, in CdTe, ZnTe at 2.2 Å", "CdZnTe₂'s indices are on its ordered cell's axes, and its (100) is the (110) face of its parent zincblende"], "other_endings": ["in the same DFT with CdZnTe₂ ending in ZnTe, CdTe at 2.2 Å, which ranks 0.00 J/m² behind: valence offset +0.89 eV, conduction offset +0.95 eV, dipole +0.20 eV and work of separation 0.23 J/m², with a bare ionisation energy of 5.44 eV for CdZnTe₂ and Zn–S nearest across (its joined cell's furthest atom, of Zn, moved 0.81 Å)", "another pair of endings ties with the first, in this ranking or in the potential's alone, so its values could have come first"], "bonding": "shortest distance across 2.68 Å (Cd–S, the film's atom first); contacts within 1.17 times their covalent radii and 0.7 Å of both atoms' shortest: Cd–S 1.1 per nm² at 2.68 Å, Te–Bi 1.1 per nm² at 3.34 Å", "structure": {"cell_A": [[7.972, 0.0, 0.0], [0.0, 11.102, 0.0], [0.0, 0.0, 57.6]], "symbols": "S Bi S S Bi Bi S S Bi S S Bi S S Bi Bi S S Bi S S Bi S S Bi Bi S S Bi S S Bi S S Bi Bi S S Bi S S Bi S S Bi Bi S S Bi S S Bi S S Bi Bi S S Bi S S Bi S S Bi Bi S S Bi S S Bi S S Bi Bi S S Bi S Zn Te Cd Te Zn Te Cd Te Zn Te Cd Te Zn Te Cd Te Zn Te Cd Te Zn Te Cd Te Zn Te Cd Te Zn Te Cd Te Zn Te Cd Te Zn Te Cd Te Zn Te Cd Te Zn Te Cd Te Zn Te Cd Te Zn Te Cd Te Zn Te Cd Te", "substrate_atoms": 80, "positions_from_the_learned_potential_A": [[0.99, 2.11, 6.64], [2.98, 0.49, 7.4], [2.98, 5.05, 7.6], [0.99, 9.66, 8.62], [0.99, 3.84, 8.81], [2.98, 7.55, 9.39], [2.98, 1.47, 9.74], [0.99, 6.19, 10.57], [0.99, 10.81, 10.97], [2.98, 9.01, 11.62], [1.0, 3.41, 12.43], [2.99, 5.19, 13.05], [2.99, 0.63, 13.48], [1.0, 6.98, 14.31], [1.0, 1.94, 14.7], [2.99, 9.17, 15.04], [2.99, 4.12, 15.43], [1.0, 10.47, 16.26], [1.0, 5.91, 16.7], [2.99, 7.69, 17.31], [1.0, 2.14, 18.12], [2.99, 0.36, 18.73], [2.99, 4.92, 19.17], [1.0, 9.67, 20.0], [1.0, 3.62, 20.39], [2.99, 7.49, 20.73], [2.99, 1.43, 21.12], [1.0, 6.18, 21.95], [1.0, 10.74, 22.39], [2.99, 8.96, 23.0], [1.04, 3.47, 23.83], [3.07, 5.29, 24.43], [3.03, 0.7, 24.84], [1.04, 6.97, 25.68], [1.06, 2.03, 26.07], [3.02, 9.33, 26.49], [3.06, 4.11, 26.8], [1.07, 10.61, 27.79], [1.07, 5.89, 28.0], [2.96, 7.73, 28.66], [4.98, 2.11, 6.64], [6.97, 0.49, 7.4], [6.97, 5.05, 7.6], [4.98, 9.66, 8.62], [4.97, 3.84, 8.81], [6.97, 7.55, 9.39], [6.97, 1.47, 9.74], [4.98, 6.19, 10.57], [4.98, 10.81, 10.97], [6.97, 9.01, 11.62], [4.98, 3.41, 12.43], [6.98, 5.19, 13.05], [6.98, 0.63, 13.48], [4.98, 6.98, 14.31], [4.98, 1.94, 14.7], [6.98, 9.17, 15.04], [6.98, 4.12, 15.43], [4.98, 10.47, 16.26], [4.98, 5.91, 16.7], [6.98, 7.69, 17.31], [4.98, 2.14, 18.12], [6.98, 0.36, 18.73], [6.98, 4.92, 19.17], [4.98, 9.67, 20.0], [4.98, 3.62, 20.39], [6.98, 7.49, 20.73], [6.98, 1.43, 21.12], [4.98, 6.18, 21.95], [4.98, 10.74, 22.39], [6.98, 8.96, 23.0], [5.04, 3.45, 23.82], [7.04, 5.28, 24.46], [7.04, 0.65, 24.88], [5.02, 7.04, 25.69], [5.01, 2.01, 26.04], [7.02, 9.47, 26.53], [7.01, 4.12, 26.83], [4.99, 10.55, 27.77], [4.95, 6.02, 28.08], [7.09, 7.56, 28.69], [0.32, 3.97, 50.2], [6.08, 2.76, 50.96], [4.7, 3.68, 48.67], [1.97, 2.83, 48.54], [0.68, 3.72, 46.4], [6.14, 2.71, 46.4], [4.64, 3.72, 44.22], [1.93, 2.86, 44.22], [0.68, 3.72, 42.03], [6.14, 2.71, 42.03], [4.64, 3.72, 39.85], [1.93, 2.86, 39.85], [0.68, 3.72, 37.66], [6.14, 2.71, 37.66], [4.63, 3.75, 35.53], [1.92, 2.87, 35.43], [0.72, 3.74, 33.17], [6.2, 2.66, 33.43], [4.27, 3.71, 31.82], [1.81, 2.94, 30.89], [2.97, 7.67, 50.2], [0.76, 6.46, 50.96], [7.36, 7.38, 48.67], [4.63, 6.53, 48.54], [3.33, 7.43, 46.4], [0.82, 6.41, 46.4], [7.3, 7.42, 44.22], [4.58, 6.56, 44.22], [3.33, 7.43, 42.03], [0.82, 6.41, 42.03], [7.3, 7.42, 39.85], [4.58, 6.56, 39.85], [3.33, 7.43, 37.66], [0.82, 6.41, 37.66], [7.32, 7.37, 35.45], [4.57, 6.58, 35.52], [3.27, 7.45, 33.35], [0.81, 6.44, 33.2], [7.14, 7.76, 31.34], [4.68, 6.4, 31.44], [5.63, 0.27, 50.2], [3.42, 10.16, 50.96], [2.04, 11.08, 48.67], [7.29, 10.23, 48.54], [5.99, 0.02, 46.4], [3.48, 10.11, 46.4], [1.99, 0.01, 44.22], [7.24, 10.26, 44.22], [5.99, 0.02, 42.03], [3.48, 10.11, 42.03], [1.99, 0.01, 39.85], [7.24, 10.26, 39.85], [5.99, 0.02, 37.66], [3.48, 10.11, 37.66], [1.99, 0.01, 35.47], [7.25, 10.21, 35.52], [6.01, 11.09, 33.36], [3.45, 10.12, 33.24], [1.61, 0.21, 31.5], [7.01, 10.5, 31.06]], "relaxed_positions_A": [[0.99, 2.11, 6.64], [2.98, 0.49, 7.4], [2.98, 5.05, 7.6], [0.99, 9.66, 8.62], [0.99, 3.84, 8.81], [2.98, 7.55, 9.39], [2.98, 1.47, 9.74], [0.99, 6.19, 10.57], [0.99, 10.81, 10.97], [2.98, 9.01, 11.62], [1.0, 3.41, 12.43], [2.99, 5.19, 13.05], [2.99, 0.63, 13.48], [1.0, 6.98, 14.31], [1.0, 1.94, 14.7], [2.99, 9.17, 15.04], [2.99, 4.12, 15.43], [1.0, 10.47, 16.26], [1.0, 5.91, 16.7], [2.99, 7.69, 17.31], [1.0, 2.14, 18.12], [2.99, 0.36, 18.73], [2.99, 4.92, 19.17], [1.0, 9.67, 20.0], [1.0, 3.62, 20.39], [2.99, 7.49, 20.73], [2.99, 1.43, 21.12], [1.0, 6.18, 21.95], [1.0, 10.74, 22.39], [2.99, 8.96, 23.0], [1.03, 3.47, 23.81], [3.07, 5.29, 24.44], [3.03, 0.69, 24.82], [1.05, 6.96, 25.67], [1.05, 2.03, 26.04], [3.02, 9.33, 26.49], [3.06, 4.1, 26.8], [1.06, 10.62, 27.78], [1.07, 5.92, 28.0], [2.96, 7.76, 28.67], [4.98, 2.11, 6.64], [6.97, 0.49, 7.4], [6.97, 5.05, 7.6], [4.98, 9.66, 8.62], [4.97, 3.84, 8.81], [6.97, 7.55, 9.39], [6.97, 1.47, 9.74], [4.98, 6.19, 10.57], [4.98, 10.81, 10.97], [6.97, 9.01, 11.62], [4.98, 3.41, 12.43], [6.98, 5.19, 13.05], [6.98, 0.63, 13.48], [4.98, 6.98, 14.31], [4.98, 1.94, 14.7], [6.98, 9.17, 15.04], [6.98, 4.12, 15.43], [4.98, 10.47, 16.26], [4.98, 5.91, 16.7], [6.98, 7.69, 17.31], [4.98, 2.14, 18.12], [6.98, 0.36, 18.73], [6.98, 4.92, 19.17], [4.98, 9.67, 20.0], [4.98, 3.62, 20.39], [6.98, 7.49, 20.73], [6.98, 1.43, 21.12], [4.98, 6.18, 21.95], [4.98, 10.74, 22.39], [6.98, 8.96, 23.0], [5.05, 3.45, 23.8], [7.03, 5.27, 24.47], [7.03, 0.64, 24.85], [5.01, 7.04, 25.69], [5.01, 2.0, 26.01], [7.02, 9.47, 26.53], [7.01, 4.12, 26.83], [5.0, 10.56, 27.76], [4.95, 6.05, 28.11], [7.08, 7.59, 28.69], [0.3, 3.98, 50.21], [6.06, 2.77, 50.97], [4.69, 3.7, 48.68], [1.96, 2.84, 48.54], [0.66, 3.74, 46.41], [6.12, 2.72, 46.41], [4.63, 3.73, 44.22], [1.91, 2.87, 44.22], [0.66, 3.74, 42.04], [6.12, 2.72, 42.04], [4.63, 3.73, 39.85], [1.91, 2.87, 39.85], [0.66, 3.74, 37.67], [6.12, 2.72, 37.67], [4.62, 3.76, 35.53], [1.91, 2.88, 35.44], [0.72, 3.74, 33.17], [6.21, 2.66, 33.43], [4.27, 3.7, 31.82], [1.81, 2.94, 30.88], [2.96, 7.68, 50.21], [0.75, 6.47, 50.97], [7.34, 7.4, 48.68], [4.62, 6.54, 48.54], [3.32, 7.44, 46.41], [0.81, 6.42, 46.41], [7.29, 7.43, 44.22], [4.57, 6.57, 44.22], [3.32, 7.44, 42.04], [0.81, 6.42, 42.04], [7.29, 7.43, 39.85], [4.57, 6.57, 39.85], [3.32, 7.44, 37.67], [0.81, 6.42, 37.67], [7.31, 7.37, 35.45], [4.57, 6.59, 35.52], [3.27, 7.45, 33.35], [0.81, 6.44, 33.21], [7.13, 7.78, 31.36], [4.68, 6.39, 31.43], [5.62, 0.28, 50.21], [3.41, 10.17, 50.97], [2.03, 11.1, 48.68], [7.28, 10.24, 48.54], [5.98, 0.04, 46.41], [3.47, 10.12, 46.41], [1.97, 0.03, 44.22], [7.23, 10.27, 44.22], [5.98, 0.04, 42.04], [3.47, 10.12, 42.04], [1.97, 0.03, 39.85], [7.23, 10.27, 39.85], [5.98, 0.04, 37.67], [3.47, 10.12, 37.67], [1.99, 0.02, 35.47], [7.25, 10.21, 35.53], [6.02, 11.08, 33.37], [3.45, 10.13, 33.24], [1.61, 0.22, 31.51], [7.01, 10.51, 31.06]], "largest_force_eV_per_A": 0.052}, "notes_on_the_results": {"warnings": ["The comparison with measurements had no search of the whole zone, and took every spin–orbit shift from r²SCAN, so it doesn't test how the edges of Bi₂S₃ are found here."]}, "run_times": ["structure search with the learned potential PET-MAD and D3 (140 atoms): 196 s on 16 vCPUs (Intel Xeon).", "r²SCAN+rVV10 potentials and edges of a bulk crystal in our DFT code, 2 runs (4 to 20 atoms): 5 to 10 s each on 16 vCPUs (AMD EPYC, Intel Xeon).", "HSE06 band edges of a bulk crystal in our DFT code (20 atoms): 10 s on 60 vCPUs (AMD EPYC).", "HSE06 band edges of a bulk crystal in our DFT code (4 atoms): 8 s on 16 vCPUs (AMD EPYC).", "r²SCAN+rVV10 relaxation of a slab in our DFT code, 5 runs (60 to 140 atoms): 30 to 162 s each on 16 vCPUs (AMD EPYC, Intel Xeon).", "r²SCAN+rVV10 single point of a slab in our DFT code, 5 runs (60 to 140 atoms): 39 to 166 s each on 16 vCPUs (AMD EPYC).", "HSE06 band edges of Bi₂S₃, at listed points and over the zone, in our DFT code (20 atoms): 26 s on 16 vCPUs (AMD EPYC).", "HSE06 band edges of Bi₂S₃ over the zone, without and with spin–orbit coupling, each started from r²SCAN, in our DFT code (20 atoms): 191 s on 16 vCPUs (Intel Xeon).", "HSE06 band edges of CdZnTe₂, at listed points and over the zone, in our DFT code (4 atoms): 14 s on 16 vCPUs (Intel Xeon)."]}